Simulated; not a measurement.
{"material": "Pm-3m YAg(110) on Immm RbO(011)", "family": "metals on semiconductors and insulators", "design": {"substrate": "RbO", "film": "YAg", "fit": 1}, "method": "One abrupt interface between two stoichiometric slabs in vacuum, at 0 K, with the film strained to the substrate. Indices are on the axes of each space group's standard setting. Each crystal was relaxed beforehand in r²SCAN+rVV10 in VASP. The learned potential PET-MAD ranked its faces and endings, and with D3 chose the arrangement, and but for magnetic metals and some other magnets set the film's thinning and inner displacements and each slab's far face, which DFT holds as they are. r²SCAN+rVV10 in our DFT code (PAW, 480 eV, dipole correction) relaxed up to 6 Å on each side of the interface, and the same atoms of each slab alone, for up to three pairs of endings. The values are those of the pair with the highest work of separation less the cost of its two cuts, which is the potential's less what the bare slabs gain in DFT. Band edges are those of the unstrained bulk crystals in HSE06, plus any spin–orbit shift from r²SCAN in VASP, lined up by the atoms' potentials in each slab's middle, and followed to the interface along any field there.", "check_against_measurements": {"summary": "The barriers were compared with published measurements on 249 pairs, whatever face was measured and with a pair's two barriers related by its measured gap, and were 0.45 eV off for electrons and 0.53 for holes (root mean square), with the largest misses on wide gaps. Their differences between two substrates under one metal beat predicting none, though for electrons only narrowly without the gaps of over 5 eV, but those between two metals on one substrate didn't: they were 0.44 eV off against 0.38, though 70% of those measured at 0.2 eV or more had the right sign. The works were compared with those of 62 pairs, mostly from liquid drops on ceramics or glass and then raised by 28% (the median by which the solid metals' calculated surface energies exceed their liquids' measured surface tensions), and were 0.76 J/m² too high on average, most of all on nitrides, SiC and diamond, and their differences were worse than predicting none (1.04 against 0.54 J/m²). The dipole is unchecked. Where two metals' barriers were calculated to differ by 0.65 eV or more, the measured difference was typically a third of that, so a ranking of metals is the calculation's, and may not hold in real contacts. The 25 electron barriers that were calculated at 0.6 eV or less, with 1.5 eV or more for holes, were 0.5 eV too low on average. About a fifth of the library was added after this comparison: most of its magnets, ordered alloys and semimetals, every crystal of over 24 atoms, and those with Pr, Nd or a noble gas. Eleven electron barriers with those metals, seven of them Cr's, were then 0.77 eV off, or 0.43 without Cr on BN, which was 2.2 eV too low. Three more were stopped unfinished.", "properties": {"electron barrier": {"bar": "missed, with an error in a change of substrate of 0.63 eV, against a bar of 0.40 and 1.31 for predicting no change", "least_change_taken_as_resolved": "0.65 eV"}, "hole barrier": {"bar": "missed, with an error in a change of substrate of 0.80 eV, against a bar of 0.40 and 1.71 for predicting no change", "least_change_taken_as_resolved": "0.8 eV"}}, "failed": {"a barrier's change between two metals on one substrate": "an error of 0.44 eV, against a bar of 0.40 and 0.38 for predicting no change", "work of separation": "an error in a change of 1.04 J/m², against a bar of 0.45 and 0.54 for predicting no change"}}, "known_limit": "Against measurements of liquid metals on crystals with a gap, this method's works of separation did worse than predicting no change. They are those of ideal, clean faces, and can be many times the measured ones, above all on diamond, SiC and nitrides. Our DFT code often warns that a k-mesh, which is shifted off Γ, lacks the crystal's symmetry. For 107 bulk crystals with that warning, the HSE06 gaps were within 0.1 eV of VASP's. Its effect on the slabs is untested.", "warnings": ["Nothing tests how far the two crystals would react in time, or whether this interface could be grown. Other faces, endings or oxygen contents can give very different values."], "caution": "Some of these results are doubtful; see the notes after them.", "substrate": {"formula": "RbO", "space_group": "Immm", "lattice_lengths_A": [4.14, 5.951, 7.025], "face": "(011)", "cells_in_the_ending": 1, "outer_planes_before_relaxing": "Rb, O at 0.5 Å, O at 1.7 Å, Rb at 2.2 Å", "on_the_relaxed_bare_face": "each element's outermost atom lies at a depth of 0.0 Å for Rb and 0.6 Å for O", "hse06_gap_eV": 3.5, "r2scan_rvv10_gap_without_spin_orbit_coupling_eV": 2.21, "spin_orbit_coupling_included": true, "bare_ionisation_energy_eV": 2.63, "bare_electron_affinity_eV": -0.87}, "film": {"formula": "YAg", "space_group": "Pm-3m", "lattice_lengths_A": [3.61, 3.61, 3.61], "face": "(110)", "cells_in_the_ending": 1, "outer_planes_before_relaxing": "YAg, YAg at 2.6 Å", "on_the_relaxed_bare_face": "each element's outermost atom lies at a depth of 0.0 Å for Y and 0.3 Å for Ag", "note": "The lattice lengths are the unstrained crystal's, and the bare levels the strained film's.", "bare_work_function_eV": 3.32}, "fit": "3 cells of YAg(110) on 3 of RbO(011), with [1-10] along [11-1], in 57.2 Å² and 78 atoms; the film is strained by +4.6% and −1.1% in the plane and −1.7% along its normal", "values": {"electron_barrier_eV": 0.67, "hole_barrier_eV": 2.83, "work_of_separation_J_per_m2": 1.98, "shortest_distance_across_A": 2.07, "interface_dipole_eV": 3.52}, "standard_errors": {"electron_barrier_eV": 0.06, "hole_barrier_eV": 0.06, "interface_dipole_eV": 0.06}, "definitions": {"electron_barrier_eV": "The substrate's conduction edge less the Fermi level.", "hole_barrier_eV": "The Fermi level less the substrate's valence edge.", "work_of_separation_J_per_m2": "The energy to part the interface into two relaxed slabs, with the film still strained.", "shortest_distance_across_A": "The shortest distance between an atom of the substrate and one of the film.", "interface_dipole_eV": "How far joining raises the film's levels against the substrate's, from where a common vacuum level puts them.", "standard_errors": "Rough allowances for tied endings, a field in a slab, charge in r²SCAN's bands or a semimetal's gap on the k-mesh. They aren't statistical, and leave out the method's own error."}, "search": ["the learned potential PET-MAD, with D3's dispersion, relaxed 32 placings, and has a work of separation of 2.00 J/m² for this one", "RbO ends, before relaxing and in one cell of its face, in Rb, O at 0.5 Å, O at 1.7 Å, Rb at 2.2 Å", "YAg ends, before relaxing and in one cell of its face, in YAg, YAg at 2.6 Å"], "other_endings": [], "bonding": "shortest distance across 2.07 Å (Y–O, the film's atom first); contacts within 1.17 times their covalent radii and 0.7 Å of both atoms' shortest: Y–O 7.0 per nm² at 2.07–2.18 Å, Ag–Rb 5.2 per nm² at 3.26–3.85 Å", "structure": {"cell_A": [[2.07, 4.603, 0.0], [-10.35, 4.603, 0.0], [0.0, 0.0, 43.2]], "symbols": "Rb O O Rb Rb O O Rb Rb O O Rb Rb O O Rb Rb O O Rb Rb O O Rb Rb O O Rb Rb O O Rb Rb O O Rb Rb O O Rb Rb O O Rb Rb O O Rb Y Ag Y Ag Y Ag Y Ag Y Ag Y Ag Y Ag Y Ag Y Ag Y Ag Y Ag Y Ag Y Ag Y Ag Y Ag", "substrate_atoms": 48, "positions_from_the_learned_potential_A": [[-6.22, 6.23, 7.25], [-8.3, 4.46, 7.81], [-4.16, 5.44, 8.95], [-6.22, 3.65, 9.5], [-4.14, 5.51, 11.82], [-6.21, 3.7, 12.35], [-6.21, 4.68, 13.51], [-6.21, 7.48, 14.05], [-6.21, 4.75, 16.36], [-6.21, 7.55, 16.89], [-8.28, 3.93, 18.05], [-4.13, 6.75, 18.5], [-8.48, 3.94, 20.94], [-4.26, 6.98, 22.05], [-4.33, 6.93, 23.52], [-6.33, 5.14, 23.06], [-0.01, 1.63, 7.25], [-0.02, 4.46, 7.81], [-8.3, 5.44, 8.95], [-8.29, 8.25, 9.5], [-8.28, 5.51, 11.82], [-8.28, 8.31, 12.35], [-0.0, 0.08, 13.51], [-0.0, 2.88, 14.05], [-0.0, 0.15, 16.36], [-0.0, 2.95, 16.89], [-0.0, 3.93, 18.05], [-8.3, 6.72, 18.51], [0.07, 4.09, 20.77], [-8.23, 6.76, 21.78], [-7.87, 7.49, 23.02], [-0.32, 1.82, 23.11], [-2.08, 6.23, 7.25], [-4.16, 4.46, 7.81], [-0.02, 5.44, 8.95], [-2.08, 3.65, 9.5], [-0.0, 5.51, 11.82], [-2.07, 3.7, 12.35], [-2.07, 4.68, 13.51], [-4.14, 2.88, 14.05], [-2.07, 4.75, 16.36], [-4.14, 2.95, 16.89], [-4.14, 3.93, 18.05], [-2.05, 2.12, 18.51], [-4.04, 4.03, 20.76], [-2.12, 2.43, 21.29], [0.32, 4.36, 24.46], [-1.81, 5.87, 22.92], [-1.01, 5.06, 35.95], [-3.78, 3.53, 35.7], [-2.05, 2.75, 33.41], [-2.74, 5.83, 33.54], [-1.02, 5.06, 30.92], [-3.78, 3.52, 30.92], [-2.11, 2.75, 28.53], [-2.84, 5.87, 28.34], [-0.91, 4.92, 26.04], [-3.69, 3.51, 26.1], [-4.46, 6.59, 35.95], [-7.23, 5.06, 35.7], [-5.5, 4.29, 33.41], [-6.19, 7.36, 33.54], [-4.47, 6.59, 30.92], [-7.23, 5.06, 30.92], [-5.53, 4.33, 28.34], [-6.24, 7.37, 28.07], [-4.38, 6.69, 25.61], [-7.51, 5.06, 26.13], [-7.91, 8.13, 35.95], [-0.33, 1.99, 35.7], [-8.95, 5.82, 33.41], [0.71, 4.29, 33.54], [-7.92, 8.13, 30.92], [-0.33, 1.99, 30.92], [-8.9, 5.8, 28.51], [0.75, 4.26, 28.45], [-8.21, 8.03, 25.09], [-0.27, 1.83, 26.39]], "relaxed_positions_A": [[-6.22, 6.23, 7.25], [-8.3, 4.46, 7.81], [-4.16, 5.44, 8.95], [-6.22, 3.65, 9.5], [-4.14, 5.51, 11.82], [-6.21, 3.7, 12.35], [-6.21, 4.68, 13.51], [-6.21, 7.48, 14.05], [-6.21, 4.75, 16.36], [-6.21, 7.55, 16.89], [-8.28, 3.93, 18.05], [-4.13, 6.76, 18.57], [-8.51, 3.92, 21.01], [-4.26, 6.94, 22.03], [-4.33, 6.88, 23.51], [-6.36, 5.12, 23.06], [-0.01, 1.63, 7.25], [-0.02, 4.46, 7.81], [-8.3, 5.44, 8.95], [-8.29, 8.25, 9.5], [-8.28, 5.51, 11.82], [-8.28, 8.31, 12.35], [0.0, 0.08, 13.51], [0.0, 2.88, 14.05], [0.0, 0.15, 16.36], [0.0, 2.95, 16.89], [0.0, 3.93, 18.05], [-8.32, 6.71, 18.58], [0.09, 4.11, 20.82], [-8.26, 6.7, 21.71], [-7.95, 7.42, 22.98], [-0.37, 1.87, 23.12], [-2.08, 6.23, 7.25], [-4.16, 4.46, 7.81], [-0.02, 5.44, 8.95], [-2.08, 3.65, 9.5], [0.0, 5.51, 11.82], [-2.07, 3.7, 12.35], [-2.07, 4.68, 13.51], [-4.14, 2.88, 14.05], [-2.07, 4.75, 16.36], [-4.14, 2.95, 16.89], [-4.14, 3.93, 18.05], [-2.06, 2.11, 18.53], [-4.05, 4.06, 20.83], [-2.12, 2.44, 21.18], [0.31, 4.37, 24.42], [-1.8, 5.94, 22.91], [-1.0, 5.04, 35.94], [-3.76, 3.51, 35.69], [-2.04, 2.74, 33.4], [-2.73, 5.81, 33.53], [-1.0, 5.04, 30.91], [-3.76, 3.51, 30.91], [-2.08, 2.72, 28.5], [-2.81, 5.85, 28.37], [-0.9, 4.9, 26.01], [-3.68, 3.5, 26.09], [-4.45, 6.58, 35.94], [-7.21, 5.04, 35.69], [-5.49, 4.27, 33.4], [-6.18, 7.34, 33.53], [-4.45, 6.58, 30.91], [-7.21, 5.04, 30.91], [-5.51, 4.32, 28.31], [-6.21, 7.36, 28.13], [-4.38, 6.68, 25.61], [-7.54, 5.03, 26.1], [-7.9, 8.11, 35.94], [-0.31, 1.97, 35.69], [-8.94, 5.81, 33.4], [0.72, 4.27, 33.53], [-7.9, 8.11, 30.91], [-0.31, 1.97, 30.91], [-8.88, 5.78, 28.48], [0.78, 4.23, 28.42], [-8.23, 8.02, 25.06], [-0.23, 1.78, 26.38]], "largest_force_eV_per_A": 0.015}, "notes_on_the_results": {"warnings": ["The slab of RbO carries a field, by which its levels are put 0.43 eV lower at the interface than in its middle. The values are less sure for that.", "The joined cell has rearranged, moving an atom of O in RbO by 3.2 Å, and another search could end elsewhere.", "The crystals have begun to react or mix, and the values include that. These atoms have lost at least half of their shortest bonds to their own crystal, and are bonded to the other: 1 O of RbO (from O to Y)."]}, "run_times": ["structure search with the learned potential PET-MAD and D3 (78 atoms): 127 s on 16 vCPUs (Intel Xeon).", "r²SCAN+rVV10 potentials and edges of a bulk crystal in our DFT code (4 atoms): 5 s on 16 vCPUs (AMD EPYC).", "HSE06 band edges of a bulk crystal in our DFT code (4 atoms): 6 s on 16 vCPUs (AMD EPYC).", "r²SCAN+rVV10 relaxation of a slab in our DFT code (78 atoms): 781 s on 16 vCPUs (AMD EPYC).", "r²SCAN+rVV10 single point of a slab in our DFT code (78 atoms): 544 s on 16 vCPUs (Intel Xeon).", "r²SCAN+rVV10 relaxation of a slab in our DFT code, 2 runs (30 to 48 atoms): 26 to 61 s each on 16 vCPUs (AMD EPYC, Intel Xeon).", "r²SCAN+rVV10 single point of a slab in our DFT code, 2 runs (30 to 48 atoms): 37 to 39 s each on 16 vCPUs (AMD EPYC, Intel Xeon)."]}